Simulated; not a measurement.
{"material": "I4₁/amd Sn(100) on Pnma GeS(100)", "family": "metals on semiconductors and insulators", "design": {"substrate": "GeS", "film": "Sn", "fit": 1}, "method": "One abrupt interface between two stoichiometric slabs in vacuum, at 0 K, with the film strained to the substrate. Indices are on the axes of each space group's standard setting. Each crystal was relaxed beforehand in r²SCAN+rVV10 in VASP. The learned potential PET-MAD ranked its faces and endings, and with D3 chose the arrangement, and but for magnetic metals and some other magnets set the film's thinning and inner displacements and each slab's far face, which DFT holds as they are. r²SCAN+rVV10 in our DFT code (PAW, 480 eV, dipole correction) relaxed up to 6 Å on each side of the interface, and the same atoms of each slab alone, for up to three pairs of endings. The values are those of the pair with the highest work of separation less the cost of its two cuts, which is the potential's less what the bare slabs gain in DFT. Band edges are those of the unstrained bulk crystals in HSE06, plus any spin–orbit shift from r²SCAN in VASP, lined up by the atoms' potentials in each slab's middle, and followed to the interface along any field there.", "check_against_measurements": {"summary": "The barriers were compared with published measurements on 249 pairs, whatever face was measured and with a pair's two barriers related by its measured gap, and were 0.45 eV off for electrons and 0.53 for holes (root mean square), with the largest misses on wide gaps. Their differences between two substrates under one metal beat predicting none, though for electrons only narrowly without the gaps of over 5 eV, but those between two metals on one substrate didn't: they were 0.44 eV off against 0.38, though 70% of those measured at 0.2 eV or more had the right sign. The works were compared with those of 62 pairs, mostly from liquid drops on ceramics or glass and then raised by 28% (the median by which the solid metals' calculated surface energies exceed their liquids' measured surface tensions), and were 0.76 J/m² too high on average, most of all on nitrides, SiC and diamond, and their differences were worse than predicting none (1.04 against 0.54 J/m²). The dipole is unchecked. Where two metals' barriers were calculated to differ by 0.65 eV or more, the measured difference was typically a third of that, so a ranking of metals is the calculation's, and may not hold in real contacts. The 25 electron barriers that were calculated at 0.6 eV or less, with 1.5 eV or more for holes, were 0.5 eV too low on average. About a fifth of the library was added after this comparison: most of its magnets, ordered alloys and semimetals, every crystal of over 24 atoms, and those with Pr, Nd or a noble gas. Eleven electron barriers with those metals, seven of them Cr's, were then 0.77 eV off, or 0.43 without Cr on BN, which was 2.2 eV too low. Three more were stopped unfinished.", "properties": {"electron barrier": {"bar": "missed, with an error in a change of substrate of 0.63 eV, against a bar of 0.40 and 1.31 for predicting no change", "least_change_taken_as_resolved": "0.65 eV"}, "hole barrier": {"bar": "missed, with an error in a change of substrate of 0.80 eV, against a bar of 0.40 and 1.71 for predicting no change", "least_change_taken_as_resolved": "0.8 eV"}}, "failed": {"a barrier's change between two metals on one substrate": "an error of 0.44 eV, against a bar of 0.40 and 0.38 for predicting no change", "work of separation": "an error in a change of 1.04 J/m², against a bar of 0.45 and 0.54 for predicting no change"}}, "known_limit": "Against measurements of liquid metals on crystals with a gap, this method's works of separation did worse than predicting no change. They are those of ideal, clean faces, and can be many times the measured ones, above all on diamond, SiC and nitrides.", "warnings": ["Nothing tests whether the two crystals would react, or whether this interface could be grown. Other faces, endings or oxygen contents can give very different values."], "substrate": {"formula": "GeS", "space_group": "Pnma", "lattice_lengths_A": [10.519, 3.602, 4.409], "face": "(100)", "cells_in_the_ending": 1, "outer_planes_before_relaxing": "GeS, GeS at 2.5 Å", "hse06_gap_eV": 1.69, "r2scan_rvv10_gap_without_spin_orbit_coupling_eV": 1.3, "spin_orbit_coupling_included": true, "bare_ionisation_energy_eV": 5.16, "bare_electron_affinity_eV": 3.47}, "film": {"formula": "Sn", "space_group": "I4_1/amd", "lattice_lengths_A": [5.836, 5.836, 3.185], "face": "(100)", "cells_in_the_ending": 1, "outer_planes_before_relaxing": "Sn₂, Sn₂ at 2.9 Å", "note": "The lattice lengths are the unstrained crystal's, and the bare levels the strained film's.", "bare_work_function_eV": 4.04}, "fit": "6 cells of Sn(100) on 7 of GeS(100), with [001] along [012], in 111.2 Å² and 188 atoms; the film is strained by +0.0% and −0.3% in the plane and +0.0% along its normal", "values": {"electron_barrier_eV": 0.68, "hole_barrier_eV": 1.01, "work_of_separation_J_per_m2": 0.48, "shortest_distance_across_A": 3.19, "interface_dipole_eV": -0.11}, "standard_errors": {}, "definitions": {"electron_barrier_eV": "The substrate's conduction edge less the Fermi level.", "hole_barrier_eV": "The Fermi level less the substrate's valence edge.", "work_of_separation_J_per_m2": "The energy to part the interface into two relaxed slabs, with the film still strained.", "shortest_distance_across_A": "The shortest distance between an atom of the substrate and one of the film.", "interface_dipole_eV": "How far joining raises the film's levels against the substrate's, from where a common vacuum level puts them."}, "search": ["the learned potential PET-MAD, with D3's dispersion, relaxed 32 placings, and has a work of separation of 0.44 J/m² for this one", "GeS ends, before relaxing and in one cell of its face, in GeS, GeS at 2.5 Å", "Sn ends, before relaxing and in one cell of its face, in Sn₂, Sn₂ at 2.9 Å"], "other_endings": [], "bonding": "shortest distance across 3.19 Å (Sn–Ge, the film's atom first); contacts within 1.17 times their covalent radii and 0.7 Å of both atoms' shortest: none", "structure": {"cell_A": [[3.602, 8.819, 0.0], [-10.806, 4.409, 0.0], [0.0, 0.0, 50.4]], "symbols": "Ge S S Ge Ge S S Ge Ge S S Ge Ge S S Ge Ge S S Ge Ge S S Ge Ge S S Ge Ge S S Ge Ge S S Ge Ge S S Ge Ge S S Ge Ge S S Ge Ge S S Ge Ge S S Ge Ge S S Ge Ge S S Ge Ge S S Ge Ge S S Ge Ge S S Ge Ge S S Ge Ge S S Ge Ge S S Ge Ge S S Ge Ge S S Ge Ge S S Ge Ge S S Ge Ge S S Ge Ge S S Ge Ge S S Ge Ge S S Ge Ge S S Ge Ge S S Ge Ge S S Ge Ge S S Ge Ge S S Ge Sn Sn Sn Sn Sn Sn Sn Sn Sn Sn Sn Sn Sn Sn Sn Sn Sn Sn Sn Sn Sn Sn Sn Sn Sn Sn Sn Sn Sn Sn Sn Sn Sn Sn Sn Sn Sn Sn Sn Sn Sn Sn Sn Sn Sn Sn Sn Sn", "substrate_atoms": 140, "positions_from_the_learned_potential_A": [[-4.5, 7.06, 7.4], [-6.3, 8.66, 7.71], [-4.5, 6.47, 9.74], [-6.3, 4.87, 10.05], [-4.5, 8.24, 12.77], [-6.3, 6.64, 13.06], [-4.5, 4.44, 15.13], [-6.3, 6.03, 15.43], [-4.5, 7.19, 18.03], [-6.3, 8.79, 18.32], [-4.5, 6.58, 20.39], [-6.3, 4.99, 20.69], [-4.5, 8.24, 23.29], [-6.3, 6.64, 23.58], [-4.5, 4.44, 25.65], [-6.3, 6.03, 25.95], [-4.5, 7.07, 28.68], [-6.31, 8.66, 28.96], [-4.51, 6.47, 31.07], [-6.3, 4.84, 31.33], [-4.5, 11.46, 7.4], [-9.9, 4.25, 7.71], [-4.5, 10.87, 9.74], [-6.3, 9.28, 10.05], [-8.1, 3.83, 12.77], [-6.3, 11.05, 13.06], [-4.5, 8.85, 15.13], [-6.3, 10.44, 15.43], [-4.5, 11.6, 18.03], [-9.91, 4.38, 18.32], [-4.5, 10.99, 20.39], [-6.3, 9.4, 20.69], [-8.1, 3.83, 23.29], [-6.3, 11.05, 23.58], [-4.5, 8.85, 25.65], [-6.3, 10.44, 25.95], [-4.51, 11.49, 28.64], [-9.9, 4.28, 28.94], [-4.51, 10.9, 31.03], [-6.33, 9.34, 31.31], [-0.9, 7.06, 7.4], [-2.7, 8.66, 7.71], [-0.9, 6.47, 9.74], [-2.7, 4.87, 10.05], [-0.9, 8.24, 12.77], [-2.7, 6.64, 13.06], [-0.9, 4.44, 15.13], [-2.7, 6.03, 15.43], [-0.9, 7.19, 18.03], [-2.7, 8.79, 18.32], [-0.9, 6.58, 20.39], [-2.7, 4.99, 20.69], [-0.9, 8.24, 23.29], [-2.7, 6.64, 23.58], [-0.9, 4.44, 25.65], [-2.7, 6.03, 25.95], [-0.9, 7.08, 28.66], [-2.71, 8.67, 28.97], [-0.91, 6.48, 31.07], [-2.7, 4.88, 31.3], [-4.5, 2.65, 7.4], [-6.3, 4.25, 7.71], [-4.5, 2.06, 9.74], [-2.7, 9.28, 10.05], [-4.5, 3.83, 12.77], [-2.7, 11.05, 13.06], [-0.9, 8.85, 15.13], [-2.7, 10.44, 15.43], [-4.5, 2.78, 18.03], [-6.3, 4.38, 18.32], [-4.5, 2.17, 20.39], [-2.7, 9.4, 20.69], [-4.5, 3.83, 23.29], [-2.7, 11.05, 23.58], [-0.9, 8.85, 25.65], [-2.7, 10.44, 25.95], [-4.51, 2.67, 28.65], [-6.3, 4.27, 28.94], [-4.51, 2.11, 31.02], [-2.7, 9.31, 31.36], [-8.11, 7.06, 7.4], [0.9, 4.25, 7.71], [-8.1, 6.47, 9.74], [-9.9, 4.87, 10.05], [-8.1, 8.24, 12.77], [0.9, 2.24, 13.06], [-8.1, 4.44, 15.13], [-9.91, 6.03, 15.43], [-8.1, 7.19, 18.03], [0.9, 4.38, 18.32], [-8.1, 6.58, 20.39], [-9.91, 4.99, 20.69], [-8.1, 8.24, 23.29], [0.9, 2.24, 23.58], [-8.1, 4.44, 25.65], [-9.91, 6.03, 25.95], [-8.11, 7.07, 28.68], [0.91, 4.26, 28.96], [-8.1, 6.47, 31.07], [-9.91, 4.85, 31.33], [2.7, 7.06, 7.4], [0.9, 8.66, 7.71], [-8.1, 10.87, 9.74], [0.9, 4.87, 10.05], [2.7, 8.24, 12.77], [0.9, 6.64, 13.06], [-8.1, 8.85, 15.13], [0.9, 6.03, 15.43], [2.7, 7.19, 18.03], [0.9, 8.79, 18.32], [-8.1, 10.99, 20.39], [0.9, 4.99, 20.69], [2.7, 8.24, 23.29], [0.9, 6.64, 23.58], [-8.1, 8.85, 25.65], [0.9, 6.03, 25.95], [2.7, 7.09, 28.64], [0.89, 8.68, 28.93], [-8.11, 10.92, 31.02], [0.91, 4.88, 31.35], [-0.9, 2.65, 7.4], [-2.7, 4.25, 7.71], [-0.9, 2.06, 9.74], [0.9, 9.28, 10.05], [-0.9, 3.83, 12.77], [-2.7, 2.24, 13.06], [2.7, 8.85, 15.13], [-2.7, 1.63, 15.43], [-0.9, 2.78, 18.03], [-2.7, 4.38, 18.32], [-0.9, 2.17, 20.39], [0.9, 9.4, 20.69], [-0.9, 3.83, 23.29], [-2.7, 2.24, 23.58], [2.7, 8.85, 25.65], [-2.7, 1.63, 25.95], [-0.89, 2.66, 28.67], [-2.7, 4.26, 28.95], [-0.9, 2.07, 31.06], [0.89, 9.29, 31.32], [-3.32, 2.04, 42.99], [-3.32, 9.75, 43.0], [-2.99, 10.54, 40.12], [-0.02, 10.07, 40.12], [-3.25, 2.19, 37.23], [-3.36, 9.61, 37.19], [-2.84, 10.88, 34.48], [-0.13, 9.78, 34.5], [-8.72, 4.25, 42.99], [2.08, 7.54, 43.0], [2.42, 8.33, 40.12], [-5.42, 12.28, 40.12], [-8.66, 4.38, 37.2], [2.04, 7.4, 37.24], [2.56, 8.67, 34.53], [-5.54, 11.99, 34.42], [-2.12, 4.98, 42.99], [-5.72, 3.87, 43.0], [-5.39, 4.66, 40.12], [-2.42, 4.19, 40.12], [-2.06, 5.1, 37.15], [-5.78, 3.73, 37.23], [-5.28, 4.98, 34.5], [-2.56, 3.92, 34.28], [-7.52, 7.19, 42.99], [-0.32, 1.66, 43.0], [0.01, 2.45, 40.12], [-7.83, 6.4, 40.12], [-7.45, 7.33, 37.24], [-0.37, 1.53, 37.21], [0.13, 2.79, 34.49], [-7.95, 6.15, 34.48], [-0.92, 7.92, 42.99], [-4.52, 6.81, 43.0], [-4.19, 7.6, 40.12], [-1.22, 7.13, 40.12], [-0.85, 8.05, 37.23], [-4.57, 6.67, 37.22], [-4.02, 7.93, 34.5], [-1.32, 6.83, 34.45], [-6.32, 10.12, 42.99], [0.88, 4.6, 43.0], [1.21, 5.39, 40.12], [-6.63, 9.34, 40.12], [-6.26, 10.24, 37.18], [0.83, 4.46, 37.2], [1.39, 5.74, 34.51], [-6.72, 9.02, 34.33]], "relaxed_positions_A": [[-4.5, 7.06, 7.4], [-6.3, 8.66, 7.71], [-4.5, 6.47, 9.74], [-6.3, 4.87, 10.05], [-4.5, 8.24, 12.77], [-6.3, 6.64, 13.06], [-4.5, 4.44, 15.13], [-6.3, 6.03, 15.43], [-4.5, 7.19, 18.03], [-6.3, 8.79, 18.32], [-4.5, 6.58, 20.39], [-6.3, 4.99, 20.69], [-4.5, 8.24, 23.29], [-6.3, 6.64, 23.58], [-4.5, 4.44, 25.65], [-6.3, 6.03, 25.95], [-4.49, 7.12, 28.65], [-6.29, 8.71, 28.92], [-4.49, 6.52, 31.03], [-6.29, 4.91, 31.28], [-4.5, 11.46, 7.4], [-9.9, 4.25, 7.71], [-4.5, 10.87, 9.74], [-6.3, 9.28, 10.05], [-8.1, 3.83, 12.77], [-6.3, 11.05, 13.06], [-4.5, 8.85, 15.13], [-6.3, 10.44, 15.43], [-4.5, 11.6, 18.03], [-9.91, 4.38, 18.32], [-4.5, 10.99, 20.39], [-6.3, 9.4, 20.69], [-8.1, 3.83, 23.29], [-6.3, 11.05, 23.58], [-4.5, 8.85, 25.65], [-6.3, 10.44, 25.95], [-4.5, 11.55, 28.63], [-9.9, 4.33, 28.92], [-4.49, 10.94, 31.0], [-6.3, 9.36, 31.26], [-0.9, 7.06, 7.4], [-2.7, 8.66, 7.71], [-0.9, 6.47, 9.74], [-2.7, 4.87, 10.05], [-0.9, 8.24, 12.77], [-2.7, 6.64, 13.06], [-0.9, 4.44, 15.13], [-2.7, 6.03, 15.43], [-0.9, 7.19, 18.03], [-2.7, 8.79, 18.32], [-0.9, 6.58, 20.39], [-2.7, 4.99, 20.69], [-0.9, 8.24, 23.29], [-2.7, 6.64, 23.58], [-0.9, 4.44, 25.65], [-2.7, 6.03, 25.95], [-0.89, 7.13, 28.63], [-2.69, 8.72, 28.92], [-0.89, 6.53, 31.02], [-2.68, 4.92, 31.26], [-4.5, 2.65, 7.4], [-6.3, 4.25, 7.71], [-4.5, 2.06, 9.74], [-2.7, 9.28, 10.05], [-4.5, 3.83, 12.77], [-2.7, 11.05, 13.06], [-0.9, 8.85, 15.13], [-2.7, 10.44, 15.43], [-4.5, 2.78, 18.03], [-6.3, 4.38, 18.32], [-4.5, 2.17, 20.39], [-2.7, 9.4, 20.69], [-4.5, 3.83, 23.29], [-2.7, 11.05, 23.58], [-0.9, 8.85, 25.65], [-2.7, 10.44, 25.95], [-4.5, 2.72, 28.63], [-6.3, 4.32, 28.91], [-4.49, 2.14, 30.99], [-2.68, 9.34, 31.29], [-8.11, 7.06, 7.4], [0.9, 4.25, 7.71], [-8.1, 6.47, 9.74], [-9.9, 4.87, 10.05], [-8.1, 8.24, 12.77], [0.9, 2.24, 13.06], [-8.1, 4.44, 15.13], [-9.91, 6.03, 15.43], [-8.1, 7.19, 18.03], [0.9, 4.38, 18.32], [-8.1, 6.58, 20.39], [-9.91, 4.99, 20.69], [-8.1, 8.24, 23.29], [0.9, 2.24, 23.58], [-8.1, 4.44, 25.65], [-9.91, 6.03, 25.95], [-8.09, 7.12, 28.64], [0.92, 4.31, 28.93], [-8.09, 6.53, 31.02], [-9.9, 4.91, 31.29], [2.7, 7.06, 7.4], [0.9, 8.66, 7.71], [-8.1, 10.87, 9.74], [0.9, 4.87, 10.05], [2.7, 8.24, 12.77], [0.9, 6.64, 13.06], [-8.1, 8.85, 15.13], [0.9, 6.03, 15.43], [2.7, 7.19, 18.03], [0.9, 8.79, 18.32], [-8.1, 10.99, 20.39], [0.9, 4.99, 20.69], [2.7, 8.24, 23.29], [0.9, 6.64, 23.58], [-8.1, 8.85, 25.65], [0.9, 6.03, 25.95], [2.71, 7.14, 28.62], [0.9, 8.73, 28.9], [-8.09, 10.96, 31.0], [0.93, 4.94, 31.29], [-0.9, 2.65, 7.4], [-2.7, 4.25, 7.71], [-0.9, 2.06, 9.74], [0.9, 9.28, 10.05], [-0.9, 3.83, 12.77], [-2.7, 2.24, 13.06], [2.7, 8.85, 15.13], [-2.7, 1.63, 15.43], [-0.9, 2.78, 18.03], [-2.7, 4.38, 18.32], [-0.9, 2.17, 20.39], [0.9, 9.4, 20.69], [-0.9, 3.83, 23.29], [-2.7, 2.24, 23.58], [2.7, 8.85, 25.65], [-2.7, 1.63, 25.95], [-0.88, 2.72, 28.65], [-2.69, 4.32, 28.92], [-0.89, 2.12, 31.02], [0.9, 9.34, 31.28], [-3.35, 2.0, 42.99], [-3.35, 9.71, 43.0], [-3.02, 10.5, 40.13], [-0.05, 10.03, 40.12], [-3.27, 2.17, 37.12], [-3.39, 9.58, 37.13], [-2.82, 10.97, 34.5], [-0.2, 9.65, 34.47], [-8.75, 4.21, 42.99], [2.05, 7.51, 43.0], [2.39, 8.29, 40.13], [-5.45, 12.24, 40.12], [-8.68, 4.36, 37.13], [2.01, 7.37, 37.14], [2.59, 8.76, 34.5], [-5.61, 11.84, 34.46], [-2.15, 4.94, 42.99], [-5.75, 3.83, 43.0], [-5.42, 4.62, 40.13], [-2.45, 4.16, 40.12], [-2.09, 5.08, 37.09], [-5.8, 3.71, 37.15], [-5.26, 5.08, 34.47], [-2.64, 3.77, 34.35], [-7.55, 7.15, 42.99], [-0.35, 1.63, 43.0], [-0.02, 2.42, 40.13], [-7.86, 6.36, 40.12], [-7.47, 7.32, 37.14], [-0.39, 1.5, 37.14], [0.15, 2.88, 34.48], [-8.04, 5.99, 34.47], [-0.95, 7.88, 42.99], [-4.55, 6.77, 43.0], [-4.22, 7.56, 40.13], [-1.25, 7.09, 40.12], [-0.87, 8.04, 37.15], [-4.59, 6.65, 37.11], [-4.0, 8.03, 34.46], [-1.4, 6.71, 34.46], [-6.35, 10.09, 42.99], [0.85, 4.57, 43.0], [1.18, 5.35, 40.13], [-6.66, 9.3, 40.12], [-6.27, 10.23, 37.11], [0.81, 4.45, 37.11], [1.4, 5.84, 34.45], [-6.8, 8.89, 34.38]], "largest_force_eV_per_A": 0.027}, "run_times": ["structure search with the learned potential PET-MAD and D3 (188 atoms): 343 s on 16 vCPUs (AMD EPYC).", "r²SCAN+rVV10 potentials and edges of a bulk crystal in our DFT code (8 atoms): 6 s on 16 vCPUs (Intel Xeon).", "HSE06 band edges of a bulk crystal in our DFT code (8 atoms): 6 s on 16 vCPUs (AMD EPYC).", "r²SCAN+rVV10 relaxation of a slab in our DFT code, 3 runs (48 to 188 atoms): 51 to 793 s each on 16 vCPUs (AMD EPYC, Intel Xeon).", "r²SCAN+rVV10 single point of a slab in our DFT code, 2 runs (140 to 188 atoms): 141 to 614 s each on 60 vCPUs (AMD EPYC, Intel Xeon).", "r²SCAN+rVV10 single point of a slab in our DFT code (48 atoms): 44 s on 16 vCPUs (AMD EPYC)."]}